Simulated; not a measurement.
{"series": "Local modes of Ca_Ga–H_i(0) across hosts", "what_changes": "the host", "about": "These values are gathered from the members' own records, and the series may have further members that aren't given here. A pair of members is compared in the methods that have both. The methods disagree on it if two put it in opposite orders, each by more than any stated margin, and it's otherwise too close to tell if one is within that margin. Signs are counted likewise. A percentage is null where the mean size is within the margin. Agreement between methods doesn't show that they're right.", "quantities": [{"quantity": "the harmonic wavenumber of the highest local vibrational mode of the defect's light atoms and their neighbours, in cm⁻¹", "methods_and_checks": ["Plane-wave PAW DFT in VASP, by finite displacements, in cells of 64 to 224 sites. Each method relaxes the defect itself, on one fixed lattice. A mode counts as local only outside the host's phonon bands, so a defect with none may still vibrate faster than one whose mode lies in a gap between them. Another method's value is for the mode that is highest in r²SCAN, though it may not be that method's own highest. It's r²SCAN's value times their ratio, which may be from a smaller cell or fewer k-points. A small v is a vacancy. For modes of H, r²SCAN passed a check against 43 measured lines, mostly stretches, in Si, Ge, III–V and II–VI compounds and oxides. Taking the anharmonic fundamental where one is given, it was 3.3% off on average and 12% at worst, and its changes between defects in one host were 15% off, with the right sign in all 61 that were over 3%. Ten of those stretches have only a harmonic value, which was 5% too high on average. With the same anharmonic shifts, HSE06 was about 4% off (mostly too high), PBEsol 6% (mostly too low) and RPBE 3%."], "members": [{"member": "wurtzite GaN", "note": "In r²SCAN it lies 360% above the host's phonon bands. The light atom with the largest share is H (94%), which is nearest to N at 1.02 Å.", "r²SCAN": 3417.0, "HSE06": 3447.0, "PBEsol": 3253.0, "RPBE": 3337.0}, {"member": "β-Ga₂O₃", "note": "In r²SCAN it lies 263% above the host's phonon bands. The light atom with the largest share is H (93%), which is nearest to O at 1.00 Å.", "r²SCAN": 2934.0, "HSE06": 3099.0, "PBEsol": 2594.0, "RPBE": 2730.0}], "agreement": {"margin": 10.0, "all methods": {"on_each_member's_sign": {"agree": 2, "disagree": 0}, "on_each_pair's_order": {"agree": 1, "disagree": 0}}, "HSE06 against r²SCAN": {"on_each_member's_sign": {"agree": 2, "disagree": 0}, "on_each_pair's_order": {"agree": 1, "disagree": 0}, "mean_difference": 97.5, "mean_absolute_difference_as_percent_of_the_mean_size": 3.1, "mean_absolute_difference_in_changes_between_members_as_percent_of_their_mean_size": 28.0}, "PBEsol against r²SCAN": {"on_each_member's_sign": {"agree": 2, "disagree": 0}, "on_each_pair's_order": {"agree": 1, "disagree": 0}, "mean_difference": -252.0, "mean_absolute_difference_as_percent_of_the_mean_size": 7.9, "mean_absolute_difference_in_changes_between_members_as_percent_of_their_mean_size": 36.4}, "RPBE against r²SCAN": {"on_each_member's_sign": {"agree": 2, "disagree": 0}, "on_each_pair's_order": {"agree": 1, "disagree": 0}, "mean_difference": -142.0, "mean_absolute_difference_as_percent_of_the_mean_size": 4.5, "mean_absolute_difference_in_changes_between_members_as_percent_of_their_mean_size": 25.7}}}]}